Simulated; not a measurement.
{"formula": "Ba7Ge3N2", "space_group": "Cmmm", "property": "Bader charges", "method": {"name": "r²SCAN, with Bader's analysis of the density", "program": "our DFT code", "known_error": "In our tests on over 100 crystals, our DFT code's and VASP's mean charges of an element differed by 0.01 e in the median, and by about 0.3 e at most, in perchlorates, where our DFT code's match a calculation with all the electrons."}, "notes": ["Sites are numbered by element in the order of the structure's list, and are given only where an element's atoms differ by 0.05 e or more.", "A Bader charge is not an oxidation state: in a salt it's usually smaller, and in an alloy it also counts how the atoms share the space.", "Our own script averages the atoms' charges, and gives any maximum of the density on a bond between two like atoms of a non-metal or metalloid to those atoms.", "Electrons between the atoms, as in an electride, count as an atom's unless the density has a maximum there."], "structure": {"cell": {"a": 5.171, "b": 26.451, "c": 5.544}, "sites": [["Ba", "2a", 0, 0, 0], ["Ba", "4i", 0, 0.2046, 0], ["Ba", "4i", 0, 0.4094, 0], ["Ba", "4j", 0, 0.112, 0.5], ["Ge", "2c", 0.5, 0, 0.5], ["Ge", "4j", 0, 0.2825, 0.5], ["N", "4i", 0, 0.1095, 0]], "relaxed_in": "r²SCAN", "starting_structure": "a guess, made by putting other elements into a known structure and scaling its cell"}, "values": {"mean_charges_e": {"Ba": 1.18, "Ge": -1.52, "N": -1.85}, "charges_of_unlike_sites_e": {"Ba1": 1.18, "Ba2": 1.14, "Ba3": 1.16, "Ba4": 1.23, "Ge1": -2.06, "Ge2": -1.25}, "mean_basin_volumes_Å3": {"Ba": 29.2, "Ge": 45.8, "N": 18.7}}, "ground_state": {"method": "r²SCAN", "program": "our DFT code", "energy_above_hull_meV_per_atom": 111, "magnetic_order": "none"}, "run_times": {"this_property": ["Our DFT code, r²SCAN single point with Bader charges (12 atoms, 240 k-points): 17 s on 16 vCPUs (AMD EPYC)."]}}